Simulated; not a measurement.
{"subject": "Segregation of W to the Σ7 (321)[-111] symmetric tilt boundary of Ir (fcc)", "series": ["Guests at the Σ7 (321)[-111] symmetric tilt boundary of Ir (fcc), in which the guest changes", "W at the grain boundaries of Ir (fcc), in which the boundary changes", "W at the Σ7 (321)[-111] symmetric tilt boundary of fcc metals, in which the host changes"], "method": "Plane-wave PAW r²SCAN, at a cutoff of 570 eV, with no spin–orbit coupling, zero-point energy or entropy. The periodic cell has 144 sites and one guest for every 0.83 nm² of the boundary, 8.6 Å from its images. Its size is fixed, and its second boundary, whose atoms are held, is 12.6 Å away. The learned potential PET-MAD proposed forms at the boundary from 22 starts. r²SCAN relaxed 6 of those forms, mostly the likeliest to be lowest. The perfect crystal, in a cell of 108 sites, was searched likewise. The starts had the guest both on sites and in holes, and an atom that it replaces goes to the perfect crystal. A guest beside a vacancy wasn't tried, and a large one may lie lower there. Relaxations ran to 0.015 eV/Å, looser than the program's default, on 5 k-points with a Gaussian smearing of 0.25 eV. Each energy is a single point on 29 k-points, at a smearing of 0.15 eV, with a search for lower electronic states, extrapolated to no smearing. In those the program solves a few k-points and interpolates to the rest, which isn't its default, and the search's trials take a coarser mesh. The other cells' meshes are about as dense. The other methods are such single points on r²SCAN's lowest structures, scaled to their own volume of Ir: PBEsol (330 eV, lengths × 0.9959) and RPBE (330 eV, lengths × 1.011). Neighbours are an element's atoms up to 1.25 times as far as its nearest. A segregation energy is a form's energy less that of the guest's lowest form in the perfect crystal, so a negative one means that the boundary binds it. Whether the guest would dissolve or precipitate isn't tested.", "known_errors": "In our tests on 14 cases in metals, twice the area moved the lowest segregation energy by 0.04 eV on average (6% of the mean size, and at most 0.20 eV), and the change in the work of separation by 0.05 eV on average (5% of the mean size, and at most 0.39 eV). Harder searches on other potentials found a form over 0.05 eV lower, in the bulk or at the boundary, in none of 40 random cases, and on the faces in 1 of 40.", "lab_check": "This sort missed its lab check, of segregation energies in metals. Differences between guests' enthalpies in one metal were off by 0.43 eV, or 139% of their measured size. The median of three of our higher-energy boundaries stood for a polycrystal. Ours is the lowest site's energy at 0 K, while a measurement is made hot, and averages over many sites.", "clean_boundary": {"method": "r²SCAN", "crystal": "fcc", "sigma": 7, "disorientation_deg": 38.21, "energy_J_m2": 1.521, "excess_volume_A": 0.28, "work_of_separation_J_m2": 4.77, "roomiest_hole_radius_A": 2.17, "roomiest_hole_radius_in_the_bulk_A": 1.92, "repeat_in_coincidence_cells": 1, "found_by": "A search of 1,725 trials on interatomic potentials, ranked by the learned PET-MAD, varied the grains' slide, the boundary's number of atoms and its repeat, at the crystal's composition. r²SCAN relaxed the lowest candidates, and this is the lowest of those that ended soundly, or the simplest that ties with it."}, "in_the_perfect_crystal": [{"form": "in place of Ir", "r²SCAN": {"site_without_the_guest": {"neighbours": "12 Ir at a mean 2.72 Å", "Voronoi_volume_A3": 14.2}, "guest_to_neighbours_A": {"Ir": [2.7, 2.7, 2.7, 2.7, 2.7, 2.7, 2.7, 2.7, 2.7, 2.7, 2.7, 2.7]}, "guest_Voronoi_volume_A3": 14.0, "largest_move_of_the_host_A": 0.03, "guest_Bader_charge_e": 1.37}}], "at_the_boundary": [{"form": "in place of Ir, 3.0 Å from the plane (the tightest site)", "such_places_per_nm2": 7.23, "r²SCAN": {"site_without_the_guest": {"neighbours": "12 Ir at a mean 2.70 Å", "Voronoi_volume_A3": 14.0}, "guest_to_neighbours_A": {"Ir": [2.6, 2.61, 2.69, 2.69, 2.7, 2.7, 2.71, 2.71, 2.72, 2.74, 2.75, 2.76]}, "guest_Voronoi_volume_A3": 13.9, "largest_move_of_the_host_A": 0.06, "guest_Bader_charge_e": 1.36, "segregation_energy_eV": -0.01}}, {"form": "in place of Ir, 2.0 Å from the plane", "such_places_per_nm2": 7.23, "r²SCAN": {"site_without_the_guest": {"neighbours": "12 Ir at a mean 2.78 Å", "Voronoi_volume_A3": 15.1}, "guest_to_neighbours_A": {"Ir": [2.63, 2.66, 2.67, 2.69, 2.71, 2.72, 2.74, 2.74, 2.76, 2.79, 2.89, 3.16]}, "guest_Voronoi_volume_A3": 15.0, "largest_move_of_the_host_A": 0.06, "guest_Bader_charge_e": 1.36, "segregation_energy_eV": 0.03}}, {"form": "in place of Ir, 0.9 Å from the plane (the roomiest site)", "such_places_per_nm2": 7.23, "r²SCAN": {"site_without_the_guest": {"neighbours": "10 Ir at a mean 2.72 Å", "Voronoi_volume_A3": 15.6}, "guest_to_neighbours_A": {"Ir": [2.53, 2.53, 2.62, 2.64, 2.66, 2.66, 2.77, 2.94, 3.05, 3.07, 3.13]}, "guest_Voronoi_volume_A3": 15.7, "largest_move_of_the_host_A": 0.06, "guest_Bader_charge_e": 1.36, "segregation_energy_eV": 0.09}}, {"form": "in place of Ir, 3.5 Å from the plane", "such_places_per_nm2": 7.23, "r²SCAN": {"site_without_the_guest": {"neighbours": "12 Ir at a mean 2.73 Å", "Voronoi_volume_A3": 14.4}, "guest_to_neighbours_A": {"Ir": [2.69, 2.69, 2.7, 2.7, 2.7, 2.71, 2.71, 2.71, 2.72, 2.72, 2.74, 2.74]}, "guest_Voronoi_volume_A3": 14.1, "largest_move_of_the_host_A": 0.09, "guest_Bader_charge_e": 1.36, "segregation_energy_eV": 0.15}}, {"form": "in place of Ir, 2.5 Å from the plane", "such_places_per_nm2": 7.23, "r²SCAN": {"site_without_the_guest": {"neighbours": "11 Ir at a mean 2.70 Å", "Voronoi_volume_A3": 14.7}, "guest_to_neighbours_A": {"Ir": [2.61, 2.62, 2.67, 2.68, 2.69, 2.71, 2.72, 2.73, 2.73, 2.73, 2.73]}, "guest_Voronoi_volume_A3": 14.6, "largest_move_of_the_host_A": 0.06, "guest_Bader_charge_e": 1.35, "segregation_energy_eV": 0.32}}, {"form": "in place of Ir, 0.5 Å from the plane", "such_places_per_nm2": 7.23, "r²SCAN": {"site_without_the_guest": {"neighbours": "9 Ir at a mean 2.62 Å", "Voronoi_volume_A3": 14.7}, "guest_to_neighbours_A": {"Ir": [2.52, 2.54, 2.57, 2.63, 2.64, 2.65, 2.65, 2.7, 2.7]}, "guest_Voronoi_volume_A3": 14.7, "largest_move_of_the_host_A": 0.08, "guest_Bader_charge_e": 1.32, "segregation_energy_eV": 0.46}}], "lowest_form": {"segregation_energy_eV": {"r²SCAN": -0.01, "PBEsol": 0.0, "RPBE": -0.01}, "agreement": "In r²SCAN, PBEsol and RPBE the value is within 0.05 eV of zero."}, "cohesion": {"method": "The cell is parted at the weakest cut that was found for the clean boundary (others may be as weak) by 13 Å of vacuum, with a dipole correction, and relaxed. The change in the work of separation is the guest's energy on the faces less that in its lowest form at the boundary (Rice and Wang's measure), so a positive one strengthens it and a negative one embrittles it. This is ideal brittle parting, with no plasticity, and it matters only as far as the guest gathers there. r²SCAN relaxed 3 of the potential's forms on the faces. Some places that would also draw an added Ir atom out of the perfect crystal aren't counted for an added guest.", "lab_check": "This sort passed its lab check, of the sign of a guest's effect on cohesion in metals. Most of those measurements are loose, and the size of the change is unchecked.", "with_the_guest_in_its_lowest_form_on_or_just_under_either_face": {"form": "in place of Ir, 2.3 Å beneath the outermost plane of a face", "r²SCAN": {"site_without_the_guest": {"neighbours": "12 Ir at a mean 2.70 Å", "Voronoi_volume_A3": 14.0}, "guest_to_neighbours_A": {"Ir": [2.52, 2.6, 2.65, 2.69, 2.69, 2.7, 2.72, 2.72, 2.74, 2.76, 2.77, 2.77]}, "guest_Voronoi_volume_A3": 13.8, "largest_move_of_the_host_A": 0.04, "guest_Bader_charge_e": 1.42, "change_in_work_function_eV": -0.04, "segregation_energy_eV": -0.27}, "change_in_work_of_separation_eV_per_guest": {"r²SCAN": -0.26, "PBEsol": -0.27, "RPBE": -0.25}, "at_this_coverage": {"r²SCAN": {"J_m2": -0.05, "percent_of_the_clean_work": -1.1}}, "agreement": "The methods agree on the sign. In r²SCAN, PBEsol and RPBE it lowers the work of separation of the boundary. They span 0.02 eV, or 7% of the largest."}, "with_the_guest_left_where_that_cut_finds_it": "the same form"}, "structure": {"about": "The lowest form at the boundary, relaxed in r²SCAN, in Å, from the guest outwards. The boundary is normal to z.", "cell": [[8.88, -4.153, 0.0], [2.22, 8.306, 0.0], [0.0, 0.0, 25.233]], "atoms": "W 0.00 0.00 0.00; Ir 0.05 -0.95 2.42; Ir -0.18 1.57 2.08; Ir -2.20 -1.21 0.96; Ir -0.01 2.64 -0.53; Ir 2.19 1.16 -1.07; Ir 2.18 -1.49 -0.55; Ir -2.24 1.46 0.44; Ir 2.23 0.35 1.50; Ir -0.02 -2.68 0.44; Ir -2.23 -0.31 -1.57; Ir -0.02 0.87 -2.60; Ir -0.03 -1.79 -2.11; Ir 2.23 2.93 0.97; Ir 2.21 -0.61 -3.11; Ir -2.24 -2.97 -1.08; Ir 2.08 -2.56 2.03; Ir -2.25 2.35 -2.12; Ir -1.12 0.33 4.34; Ir -2.20 3.22 2.39; Ir 4.42 1.47 0.44; Ir 4.42 -1.20 0.98; Ir -4.44 0.34 1.51; Ir -2.23 4.14 -0.04; Ir 4.42 -0.32 -1.58; Ir -0.01 3.54 -3.10; Ir 2.21 -4.16 -0.05; Ir -4.44 1.15 -1.08; Ir -4.45 -1.50 -0.55; Ir 2.19 2.05 -3.66; Ir 2.19 -3.27 -2.63; Ir -0.02 -0.92 -4.65; Ir -2.24 0.56 -4.14; Ir -0.01 4.49 1.52; Ir -0.02 -4.47 -1.58; Ir -1.28 -2.59 3.79; Ir -2.25 -2.10 -3.65; Ir 1.16 3.22 3.45; Ir -3.30 -0.93 3.45; Ir 3.35 -0.92 3.47; Ir 1.13 -1.21 4.91; Ir 3.20 1.60 3.82; Ir -3.48 1.58 3.81; Ir 4.43 2.37 -2.12; Ir -4.47 -0.61 -3.13; Ir -0.02 1.76 -5.20; Ir -0.02 -3.61 -4.15; Ir 1.08 1.46 5.39; Ir -1.10 2.94 4.88; Ir 1.10 -3.80 4.33; Ir 2.26 -5.07 2.39; Ir 4.42 0.56 -4.14; Ir -2.23 3.23 -4.64; Ir -2.24 5.03 -2.62; Ir 4.41 -2.11 -3.65; Ir 2.20 0.27 -5.69; Ir 2.19 -2.40 -5.18; Ir -2.39 5.72 2.07; Ir -1.13 -1.50 6.40; Ir -2.25 -1.22 -6.22; Ir 3.31 -0.02 5.91; Ir -3.35 -0.02 5.90; Ir 3.30 -2.70 5.40; Ir -3.37 -2.69 5.40; Ir -3.34 4.48 4.34; Ir -1.14 1.16 6.92; Ir -0.02 4.43 -5.69; Ir 2.19 2.94 -6.22; Ir -0.02 -0.02 -7.22; Ir 2.21 -5.07 -4.65; Ir -2.25 1.45 -6.71; Ir -0.03 -2.70 -6.72; Ir -4.46 0.28 -5.70; Ir -4.46 -2.40 -5.19; Ir 1.09 4.14 5.89; Ir 1.08 -0.32 7.44; Ir 1.08 -2.99 6.93; Ir 3.31 2.66 6.40; Ir -3.35 2.65 6.40; Ir 4.41 -1.22 -6.22; Ir 3.33 -5.37 4.88; Ir 4.41 1.45 -6.72; Ir 2.16 -1.51 -7.73; Ir -0.06 2.64 -7.73; Ir 1.08 2.35 7.97; Ir -1.13 3.83 7.43; Ir -2.24 4.13 -7.22; Ir 2.20 -4.17 -7.22; Ir 2.17 1.09 -8.29; Ir 3.30 -1.80 7.97; Ir -3.36 -1.80 7.97; Ir -1.13 -0.61 8.96; Ir -2.13 -0.16 -8.80; Ir -4.50 -1.51 -7.73; Ir -2.27 -3.06 -8.29; Ir 3.30 0.88 8.48; Ir -3.36 0.87 8.48; Ir -1.14 -3.28 8.48; Ir 3.30 -4.48 7.43; Ir -0.09 -1.80 -9.16; Ir -3.36 5.31 6.93; Ir -4.49 1.09 -8.29; Ir -2.31 2.36 -9.16; Ir -1.15 2.05 9.51; Ir 1.07 -2.11 9.51; Ir 0.09 -4.31 -8.80; Ir 4.53 -0.16 -8.80; Ir 1.09 0.56 9.99; Ir -3.35 3.54 8.96; Ir 1.09 -4.76 8.96; Ir 4.35 2.36 -9.16; Ir 1.02 2.36 -10.23; Ir 1.20 -0.16 -10.58; Ir 3.24 -1.80 -10.23; Ir -3.42 -1.80 -10.23; Ir 1.09 3.23 10.50; Ir 3.31 -0.92 10.50; Ir -3.35 -0.92 10.50; Ir -1.13 4.71 9.99; Ir 3.31 -3.60 9.99; Ir 5.51 2.04 9.51; Ir -1.16 1.09 -11.09; Ir -1.14 -2.40 11.04; Ir -1.02 3.99 -10.58; Ir 1.06 -3.06 -11.09; Ir -1.13 0.27 11.54; Ir 3.30 1.75 11.04; Ir -3.36 1.75 11.04; Ir -1.17 -1.51 -11.65; Ir 3.42 -4.31 -10.58; Ir 1.07 -1.22 12.07; Ir 1.09 -3.88 11.54; Ir 3.27 2.64 -11.65; Ir -3.39 2.64 -11.65; Ir -1.15 2.93 12.07; Ir 3.31 -0.02 -12.16; Ir -3.35 -0.02 -12.16; Ir 1.07 1.45 12.57; Ir -3.38 5.25 -11.09; Ir -3.35 4.43 11.54; Ir 1.09 4.13 -12.16; Ir 3.30 -2.70 12.57; Ir -3.36 -2.70 12.57; Ir 3.30 -5.37 12.07"}, "run_times": ["relaxations with the learned potential PET-MAD, which propose the guest's sites, 3 runs (108 to 144 atoms): 169 to 248 s each on 16 vCPUs (AMD EPYC).", "r²SCAN relaxation, 4 runs (108 to 109 atoms): 135 to 548 s each on 8 vCPUs (AMD EPYC).", "r²SCAN single point, with a search for lower electronic states, in the DFT code, 8 runs (108 to 144 atoms): 302 to 2,891 s each on 16 vCPUs (AMD EPYC, Intel Xeon).", "r²SCAN single point, with a search for lower electronic states, in the DFT code, 3 runs (108 to 144 atoms): 51 to 128 s each on one H100.", "PBEsol stresses of the perfect crystal, for its lattice, in the DFT code (1 atoms): 5 s on 16 vCPUs (AMD EPYC).", "PBEsol single point, with a search for lower electronic states, in the DFT code, 2 runs (108 atoms): 139 to 269 s each on 8 vCPUs (AMD EPYC).", "RPBE stresses of the perfect crystal, for its lattice, in the DFT code (1 atoms): 5 s on 16 vCPUs (AMD EPYC).", "RPBE single point, with a search for lower electronic states, in the DFT code, 2 runs (108 atoms): 145 to 273 s each on 8 vCPUs (AMD EPYC).", "r²SCAN relaxation, 11 runs (144 atoms): 404 to 1,416 s each on 16 vCPUs (AMD EPYC, AMD EPYC 9755, Intel Xeon, Intel Xeon 6975P-C).", "PBEsol single point, with a search for lower electronic states, in the DFT code (144 atoms): 501 s on 16 vCPUs (Intel Xeon).", "PBEsol single point, with a search for lower electronic states, in the DFT code, 2 runs (144 atoms): 26 to 38 s each on one H200.", "RPBE single point, with a search for lower electronic states, in the DFT code (144 atoms): 552 s on 16 vCPUs (AMD EPYC).", "RPBE single point, with a search for lower electronic states, in the DFT code, 2 runs (144 atoms): 22 to 40 s each on one H200.", "r²SCAN relaxation (144 atoms): 23 s on one H200.", "r²SCAN relaxation (144 atoms): 19 s on one H100.", "r²SCAN single point, with a search for lower electronic states, in the DFT code (144 atoms): 102 s on one H200.", "PBEsol single point, with a search for lower electronic states, in the DFT code (144 atoms): 37 s on one H100.", "RPBE single point, with a search for lower electronic states, in the DFT code (144 atoms): 31 s on one H100."]}